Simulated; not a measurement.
{"material": "I4₁md NbAs(101) on F-43m ZnTe(110)", "family": "metals on semiconductors and insulators", "design": {"substrate": "ZnTe", "film": "NbAs", "fit": 1}, "method": "One abrupt interface between two stoichiometric slabs in vacuum, at 0 K, with the film strained to the substrate. Indices are on the axes of each space group's standard setting. Each crystal was relaxed beforehand in r²SCAN+rVV10 in VASP. The learned potential PET-MAD ranked its faces and endings, and with D3 chose the arrangement, and but for magnetic metals and some other magnets set the film's thinning and inner displacements and each slab's far face, which DFT holds as they are. r²SCAN+rVV10 in our DFT code (PAW, 480 eV, dipole correction) relaxed up to 6 Å on each side of the interface, and the same atoms of each slab alone, for up to three pairs of endings. The values are those of the pair with the highest work of separation less the cost of its two cuts, which is the potential's less what the bare slabs gain in DFT. Band edges are those of the unstrained bulk crystals in HSE06, plus any spin–orbit shift from r²SCAN in VASP, lined up by the atoms' potentials in each slab's middle, and followed to the interface along any field there.", "check_against_measurements": {"summary": "The barriers were compared with published measurements on 249 pairs, whatever face was measured and with a pair's two barriers related by its measured gap, and were 0.45 eV off for electrons and 0.53 for holes (root mean square), with the largest misses on wide gaps. Their differences between two substrates under one metal beat predicting none, though for electrons only narrowly without the gaps of over 5 eV, but those between two metals on one substrate didn't: they were 0.44 eV off against 0.38, though 70% of those measured at 0.2 eV or more had the right sign. The works were compared with those of 62 pairs, mostly from liquid drops on ceramics or glass and then raised by 28% (the median by which the solid metals' calculated surface energies exceed their liquids' measured surface tensions), and were 0.76 J/m² too high on average, most of all on nitrides, SiC and diamond, and their differences were worse than predicting none (1.04 against 0.54 J/m²). The dipole is unchecked. Where two metals' barriers were calculated to differ by 0.65 eV or more, the measured difference was typically a third of that, so a ranking of metals is the calculation's, and may not hold in real contacts. The 25 electron barriers that were calculated at 0.6 eV or less, with 1.5 eV or more for holes, were 0.5 eV too low on average. About a fifth of the library was added after this comparison: most of its magnets, ordered alloys and semimetals, every crystal of over 24 atoms, and those with Pr, Nd or a noble gas. Eleven electron barriers with those metals, seven of them Cr's, were then 0.77 eV off, or 0.43 without Cr on BN, which was 2.2 eV too low. Three more were stopped unfinished.", "properties": {"electron barrier": {"bar": "missed, with an error in a change of substrate of 0.63 eV, against a bar of 0.40 and 1.31 for predicting no change", "least_change_taken_as_resolved": "0.65 eV"}, "hole barrier": {"bar": "missed, with an error in a change of substrate of 0.80 eV, against a bar of 0.40 and 1.71 for predicting no change", "least_change_taken_as_resolved": "0.8 eV"}}, "failed": {"a barrier's change between two metals on one substrate": "an error of 0.44 eV, against a bar of 0.40 and 0.38 for predicting no change", "work of separation": "an error in a change of 1.04 J/m², against a bar of 0.45 and 0.54 for predicting no change"}}, "known_limit": "Against measurements of liquid metals on crystals with a gap, this method's works of separation did worse than predicting no change. They are those of ideal, clean faces, and can be many times the measured ones, above all on diamond, SiC and nitrides. Our DFT code often warns that a k-mesh, which is shifted off Γ, lacks the crystal's symmetry. For 107 bulk crystals with that warning, the HSE06 gaps were within 0.1 eV of VASP's. Its effect on the slabs is untested.", "warnings": ["Nothing tests how far the two crystals would react in time, or whether this interface could be grown. Other faces, endings or oxygen contents can give very different values."], "caution": "Some of these results are doubtful; see the notes after them.", "substrate": {"formula": "ZnTe", "space_group": "F-43m", "lattice_lengths_A": [6.085, 6.085, 6.085], "face": "(110)", "cells_in_the_ending": 1, "outer_planes_before_relaxing": "ZnTe, ZnTe at 2.2 Å", "on_the_relaxed_bare_face": "each element's outermost atom lies at a depth of 0.0 Å for Te and 0.7 Å for Zn", "hse06_gap_eV": 2.03, "r2scan_rvv10_gap_without_spin_orbit_coupling_eV": 1.83, "spin_orbit_coupling_included": true, "bare_ionisation_energy_eV": 5.37, "bare_electron_affinity_eV": 3.34}, "film": {"formula": "NbAs", "space_group": "I4_1md", "lattice_lengths_A": [3.454, 3.454, 11.718], "face": "(101)", "cells_in_the_ending": 1, "outer_planes_before_relaxing": "As, Nb at 0.6 Å, Nb at 1.4 Å, As at 2.5 Å", "on_the_relaxed_bare_face": "each element's outermost atom lies at a depth of 0.0 Å for As and 0.6 Å for Nb", "note": "The lattice lengths are the unstrained crystal's, and the bare levels the strained film's.", "bare_work_function_eV": 4.47}, "fit": "5 cells of NbAs(101) on 4 of ZnTe(110), with [1-5-1] along [1-1-1], in 104.7 Å² and 152 atoms; the film is strained by −0.3% and −0.4% in the plane and +0.5% along its normal", "values": {"electron_barrier_eV": 0.64, "hole_barrier_eV": 1.39, "work_of_separation_J_per_m2": 1.28, "shortest_distance_across_A": 2.48, "interface_dipole_eV": 0.49}, "standard_errors": {}, "definitions": {"electron_barrier_eV": "The substrate's conduction edge less the Fermi level.", "hole_barrier_eV": "The Fermi level less the substrate's valence edge.", "work_of_separation_J_per_m2": "The energy to part the interface into two relaxed slabs, with the film still strained.", "shortest_distance_across_A": "The shortest distance between an atom of the substrate and one of the film.", "interface_dipole_eV": "How far joining raises the film's levels against the substrate's, from where a common vacuum level puts them."}, "search": ["the learned potential PET-MAD, with D3's dispersion, relaxed 32 placings of 2 pairs of endings, and has a work of separation of 1.57 J/m² for this one", "ZnTe ends, before relaxing and in one cell of its face, in ZnTe, ZnTe at 2.2 Å", "NbAs ends, before relaxing and in one cell of its face, in As, Nb at 0.6 Å, Nb at 1.4 Å, As at 2.5 Å"], "other_endings": ["in the same DFT with NbAs ending in As, As at 0.8 Å, Nb at 1.4 Å, Nb at 2.2 Å, which ranks 0.81 J/m² behind: electron barrier 1.45 eV, hole barrier 0.58 eV, dipole +0.59 eV and work of separation 0.64 J/m², with a bare work function of 5.37 eV for NbAs and As–Zn nearest across (its joined cell's furthest atom, of Zn, moved 0.25 Å)"], "bonding": "shortest distance across 2.48 Å (As–Zn, the film's atom first); contacts within 1.17 times their covalent radii and 0.7 Å of both atoms' shortest: As–Zn 5.7 per nm² at 2.48–2.66 Å, Nb–Zn 5.7 per nm² at 2.63–2.86 Å, Nb–Te 11.5 per nm² at 2.77–2.95 Å", "structure": {"cell_A": [[8.606, 6.085, 0.0], [-8.606, 6.085, 0.0], [0.0, 0.0, 44.8]], "symbols": "Zn Te Zn Te Zn Te Zn Te Zn Te Zn Te Zn Te Zn Te Zn Te Zn Te Zn Te Zn Te Zn Te Zn Te Zn Te Zn Te Zn Te Zn Te Zn Te Zn Te Zn Te Zn Te Zn Te Zn Te Zn Te Zn Te Zn Te Zn Te Zn Te Zn Te Zn Te Zn Te Zn Te Zn Te Zn Te Zn Te As Nb Nb As As Nb Nb As As Nb Nb As As Nb Nb As As Nb Nb As As Nb Nb As As Nb Nb As As Nb Nb As As Nb Nb As As Nb Nb As As Nb Nb As As Nb Nb As As Nb Nb As As Nb Nb As As Nb Nb As As Nb Nb As As Nb Nb As As Nb Nb As As Nb Nb As As Nb Nb As", "substrate_atoms": 72, "positions_from_the_learned_potential_A": [[-4.31, 5.62, 7.39], [-2.15, 10.49, 6.66], [-2.15, 9.14, 8.92], [-4.31, 7.61, 9.02], [4.3, 6.07, 11.17], [-2.15, 10.63, 11.13], [-2.15, 9.13, 13.29], [-4.3, 7.61, 13.29], [-4.3, 6.09, 15.45], [-2.15, 10.65, 15.45], [-2.15, 9.13, 17.6], [-4.3, 7.61, 17.6], [-4.36, 5.98, 19.62], [-2.08, 10.6, 19.87], [-1.95, 8.89, 21.9], [-4.26, 7.58, 21.68], [-5.0, 6.61, 23.91], [-1.8, 9.88, 24.49], [-0.01, 11.7, 7.39], [2.15, 4.4, 6.66], [2.15, 3.06, 8.92], [-0.0, 1.53, 9.02], [0.0, 6.07, 11.17], [2.15, 4.55, 11.13], [2.15, 3.04, 13.29], [0.0, 1.52, 13.29], [0.0, 0.0, 15.45], [2.15, 4.56, 15.45], [2.15, 3.04, 17.6], [-0.0, 1.52, 17.6], [0.0, 0.02, 19.72], [2.16, 4.61, 19.72], [2.35, 3.15, 21.84], [0.01, 1.86, 21.79], [0.01, 0.48, 23.91], [3.17, 3.9, 24.46], [-0.01, 5.62, 7.39], [2.15, 10.49, 6.66], [2.15, 9.14, 8.92], [-0.0, 7.61, 9.02], [0.0, 12.16, 11.17], [2.15, 10.63, 11.13], [2.15, 9.13, 13.29], [0.0, 7.61, 13.29], [0.0, 6.09, 15.45], [2.15, 10.65, 15.45], [2.15, 9.13, 17.6], [0.0, 7.61, 17.6], [0.0, 6.15, 19.74], [2.09, 10.6, 19.87], [1.96, 8.9, 21.9], [0.01, 7.24, 22.09], [0.01, 3.73, 24.67], [1.8, 9.88, 24.49], [4.3, 5.62, 7.39], [-2.15, 4.4, 6.66], [-2.15, 3.06, 8.92], [4.3, 7.61, 9.02], [-4.3, 6.07, 11.17], [-2.15, 4.55, 11.13], [-2.15, 3.04, 13.29], [4.3, 7.61, 13.29], [4.3, 6.09, 15.45], [-2.15, 4.56, 15.45], [-2.15, 3.04, 17.6], [4.3, 7.61, 17.6], [4.37, 5.98, 19.62], [-2.15, 4.61, 19.72], [-2.34, 3.14, 21.84], [4.27, 7.58, 21.68], [5.01, 6.61, 23.91], [-3.18, 3.9, 24.46], [1.71, 1.56, 38.14], [-6.88, 5.5, 36.86], [0.0, 2.03, 36.18], [0.01, 10.05, 35.63], [-6.88, 6.77, 34.71], [1.73, 10.46, 33.65], [0.0, 1.09, 32.81], [0.0, 9.06, 32.24], [-6.88, 5.77, 31.42], [1.73, 9.49, 30.31], [0.0, 0.11, 29.48], [1.73, 1.99, 28.93], [1.73, 10.88, 28.11], [0.0, 2.43, 27.03], [0.0, 11.25, 26.16], [-6.88, 7.09, 25.63], [-3.45, 7.65, 38.14], [-3.44, 5.5, 36.86], [-5.16, 8.11, 36.18], [-5.16, 3.97, 35.63], [-3.44, 6.77, 34.71], [-3.44, 4.38, 33.65], [-5.16, 7.18, 32.81], [3.45, 9.06, 32.24], [-3.44, 5.77, 31.42], [-3.44, 3.39, 30.32], [-5.16, 6.2, 29.49], [-3.44, 8.09, 28.9], [-3.43, 4.79, 28.14], [3.43, 2.46, 26.98], [-5.11, 5.2, 26.19], [-3.41, 7.1, 25.73], [-0.01, 7.65, 38.14], [0.01, 5.5, 36.86], [-1.72, 8.11, 36.18], [-1.72, 3.97, 35.63], [0.0, 6.77, 34.71], [0.0, 4.38, 33.65], [-1.72, 7.18, 32.81], [-1.72, 2.98, 32.24], [0.0, 5.77, 31.42], [0.0, 3.38, 30.34], [-1.72, 6.21, 29.51], [0.0, 8.09, 28.92], [0.0, 4.77, 28.19], [-1.69, 8.52, 26.96], [-1.65, 5.28, 26.31], [0.0, 7.07, 25.62], [-1.73, 1.56, 38.14], [6.89, 5.5, 36.86], [5.17, 8.11, 36.18], [5.17, 3.97, 35.63], [6.89, 6.77, 34.71], [-1.72, 10.46, 33.65], [5.17, 7.18, 32.81], [-3.44, 9.06, 32.24], [6.89, 5.77, 31.42], [-1.72, 9.49, 30.31], [5.17, 6.2, 29.49], [-1.72, 1.99, 28.93], [-1.73, 10.88, 28.11], [-3.42, 2.46, 26.98], [5.11, 5.2, 26.19], [6.89, 7.09, 25.63], [3.43, 7.65, 38.14], [3.45, 5.5, 36.86], [1.72, 8.11, 36.18], [1.73, 3.97, 35.63], [3.44, 6.77, 34.71], [3.45, 4.38, 33.65], [1.72, 7.18, 32.81], [1.73, 2.98, 32.24], [3.45, 5.77, 31.42], [3.45, 3.39, 30.32], [1.73, 6.21, 29.51], [3.45, 8.09, 28.9], [3.44, 4.79, 28.14], [1.7, 8.52, 26.96], [1.66, 5.29, 26.31], [3.42, 7.1, 25.73]], "relaxed_positions_A": [[-4.31, 5.62, 7.39], [-2.15, 10.49, 6.66], [-2.15, 9.14, 8.92], [-4.31, 7.61, 9.02], [4.3, 6.07, 11.17], [-2.15, 10.63, 11.13], [-2.15, 9.13, 13.29], [-4.3, 7.61, 13.29], [-4.3, 6.09, 15.45], [-2.15, 10.65, 15.45], [-2.15, 9.13, 17.6], [-4.3, 7.61, 17.6], [-4.37, 5.97, 19.64], [-2.08, 10.57, 19.87], [-1.95, 8.87, 21.97], [-4.27, 7.58, 21.69], [-5.0, 6.49, 23.85], [-1.81, 9.91, 24.47], [-0.01, 11.7, 7.39], [2.15, 4.4, 6.66], [2.15, 3.06, 8.92], [-0.0, 1.53, 9.02], [0.0, 6.07, 11.17], [2.15, 4.55, 11.13], [2.15, 3.04, 13.29], [0.0, 1.52, 13.29], [0.0, 0.0, 15.45], [2.15, 4.56, 15.45], [2.15, 3.04, 17.6], [0.0, 1.52, 17.6], [0.0, 0.01, 19.75], [2.16, 4.61, 19.71], [2.33, 3.15, 21.89], [0.0, 1.83, 21.76], [0.0, 0.39, 23.84], [3.13, 3.92, 24.44], [-0.01, 5.62, 7.39], [2.15, 10.49, 6.66], [2.15, 9.14, 8.92], [-0.0, 7.61, 9.02], [0.0, 12.16, 11.17], [2.15, 10.63, 11.13], [2.15, 9.13, 13.29], [0.0, 7.61, 13.29], [0.0, 6.09, 15.45], [2.15, 10.65, 15.45], [2.15, 9.13, 17.6], [0.0, 7.61, 17.6], [0.0, 6.15, 19.76], [2.09, 10.57, 19.87], [1.96, 8.87, 21.97], [0.0, 7.19, 22.09], [0.01, 3.61, 24.74], [1.81, 9.91, 24.47], [4.3, 5.62, 7.39], [-2.15, 4.4, 6.66], [-2.15, 3.06, 8.92], [4.3, 7.61, 9.02], [-4.3, 6.07, 11.17], [-2.15, 4.55, 11.13], [-2.15, 3.04, 13.29], [4.3, 7.61, 13.29], [4.3, 6.09, 15.45], [-2.15, 4.56, 15.45], [-2.15, 3.04, 17.6], [4.3, 7.61, 17.6], [4.38, 5.97, 19.64], [-2.15, 4.61, 19.71], [-2.32, 3.15, 21.89], [4.28, 7.58, 21.69], [5.01, 6.49, 23.85], [-3.13, 3.92, 24.44], [1.71, 1.57, 38.15], [-6.88, 5.51, 36.88], [0.0, 2.04, 36.19], [0.01, 10.06, 35.64], [-6.88, 6.78, 34.73], [1.73, 10.47, 33.66], [0.0, 1.1, 32.82], [0.0, 9.07, 32.25], [-6.88, 5.78, 31.43], [1.73, 9.5, 30.31], [0.0, 0.12, 29.49], [1.73, 2.0, 28.95], [1.73, 10.9, 28.09], [0.0, 2.4, 27.09], [0.0, 11.28, 26.14], [-6.91, 7.14, 25.59], [-3.45, 7.66, 38.15], [-3.44, 5.51, 36.88], [-5.16, 8.12, 36.19], [-5.16, 3.98, 35.64], [-3.44, 6.78, 34.73], [-3.44, 4.39, 33.66], [-5.16, 7.19, 32.82], [3.45, 9.07, 32.25], [-3.44, 5.78, 31.43], [-3.44, 3.41, 30.32], [-5.16, 6.21, 29.49], [-3.45, 8.1, 28.92], [-3.43, 4.81, 28.13], [3.41, 2.47, 27.0], [-5.1, 5.23, 26.18], [-3.44, 7.16, 25.67], [-0.01, 7.66, 38.15], [0.01, 5.51, 36.88], [-1.72, 8.12, 36.19], [-1.72, 3.98, 35.64], [0.0, 6.78, 34.73], [0.0, 4.39, 33.66], [-1.72, 7.19, 32.82], [-1.72, 2.98, 32.25], [0.0, 5.78, 31.43], [0.0, 3.4, 30.35], [-1.72, 6.22, 29.51], [0.0, 8.1, 28.91], [0.0, 4.77, 28.17], [-1.72, 8.54, 26.98], [-1.65, 5.34, 26.31], [0.0, 7.12, 25.63], [-1.73, 1.57, 38.15], [6.89, 5.51, 36.88], [5.17, 8.12, 36.19], [5.17, 3.98, 35.64], [6.89, 6.78, 34.73], [-1.72, 10.47, 33.66], [5.17, 7.19, 32.82], [-3.44, 9.07, 32.25], [6.89, 5.78, 31.43], [-1.72, 9.5, 30.31], [5.17, 6.21, 29.5], [-1.72, 2.0, 28.96], [-1.72, 10.9, 28.09], [-3.4, 2.47, 27.0], [5.11, 5.23, 26.18], [6.91, 7.14, 25.59], [3.43, 7.66, 38.15], [3.45, 5.51, 36.88], [1.72, 8.12, 36.19], [1.73, 3.98, 35.64], [3.44, 6.78, 34.73], [3.45, 4.39, 33.66], [1.72, 7.19, 32.82], [1.73, 2.98, 32.25], [3.45, 5.78, 31.43], [3.45, 3.41, 30.32], [1.72, 6.22, 29.51], [3.45, 8.1, 28.92], [3.44, 4.81, 28.13], [1.73, 8.54, 26.98], [1.66, 5.34, 26.31], [3.45, 7.16, 25.67]], "largest_force_eV_per_A": 0.037}, "notes_on_the_results": {"warnings": ["The joined cell has rearranged, moving an atom of Zn in ZnTe by 2.6 Å, and another search could end elsewhere."]}, "run_times": ["structure search with the learned potential PET-MAD and D3 (152 atoms): 222 s on 16 vCPUs (AMD EPYC).", "r²SCAN+rVV10 potentials and edges of a bulk crystal in our DFT code (2 atoms): 4 s on 16 vCPUs (AMD EPYC).", "HSE06 band edges of a bulk crystal in our DFT code (2 atoms): 26 s on 16 vCPUs (Intel Xeon).", "r²SCAN+rVV10 relaxation of a slab in our DFT code, 5 runs (72 to 152 atoms): 53 to 981 s each on 16 vCPUs (Intel Xeon).", "r²SCAN+rVV10 single point of a slab in our DFT code, 2 runs (152 atoms): 230 to 333 s each on 60 vCPUs (AMD EPYC).", "r²SCAN+rVV10 single point of a slab in our DFT code, 3 runs (72 to 80 atoms): 123 to 191 s each on 16 vCPUs (Intel Xeon)."]}